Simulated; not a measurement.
{"material": "P2₁/c LaTaO₄(001) on Ia-3 Dy₂O₃(110)", "family": "junctions of semiconductors and insulators", "design": {"substrate": "Dy2O3", "film": "LaTaO4", "fit": 1}, "method": "One abrupt interface between two stoichiometric slabs in vacuum, at 0 K, with the film strained to the substrate. Indices are on the axes of each space group's standard setting. Each crystal was relaxed beforehand in r²SCAN+rVV10 in VASP. The learned potential PET-MAD ranked its faces and endings, and with D3 chose the arrangement, and but for magnetic metals and some other magnets set the film's thinning and inner displacements and each slab's far face, which DFT holds as they are. r²SCAN+rVV10 in our DFT code (PAW, 480 eV, dipole correction) relaxed up to 6 Å on each side of the interface, and the same atoms of each slab alone, for up to three pairs of endings. The values are those of the pair with the highest work of separation less the cost of its two cuts, which is the potential's less what the bare slabs gain in DFT. Band edges are those of the unstrained bulk crystals in HSE06, plus any spin–orbit shift from r²SCAN in VASP, lined up by the atoms' potentials in each slab's middle, and followed to the interface along any field there.", "check_against_measurements": {"summary": "The valence offsets were compared with published measurements on 103 pairs, whatever face was measured, and the conduction offsets on 40, many of them derived from measured gaps. They were 0.91 and 0.93 eV off (root mean square). Half of the valence offsets were within 0.38 eV, but 19 missed by over 1 eV, and the worst by 3.9 eV. Sorted afterwards, those with a face that is said to be made neutral by a partly filled plane, or with a warning of a field, did no better than predicting no change, and those with a gap of over 6 eV were about 1.2 eV off. The work and the dipole are unchecked. About a fifth of the library was added after this comparison: most of its magnets, ordered alloys and semimetals, every crystal of over 24 atoms, and those with Pr, Nd or a noble gas.", "properties": {"valence offset": {"bar": "missed, with a mean error in a change of 0.92 eV, against a bar of 0.35 and 1.76 for predicting no change", "least_change_taken_as_resolved": "0.95 eV"}, "conduction offset": {"bar": "missed, with a mean error in a change of 0.70 eV, against a bar of 0.35 and 1.42 for predicting no change", "least_change_taken_as_resolved": "0.95 eV"}}}, "known_limit": "Where our DFT code holds a lanthanide's 4f shell in the core, it uses pslibrary's PAW files with an added f projector. That projector was set by agreement with VASP, so a repeat in VASP isn't wholly independent.", "warnings": ["The 4f electrons of Dy are held in the core, as for a trivalent atom, by pslibrary's PAW files with an added f projector that was set by agreement with VASP.", "Only those faces of Dy₂O₃ that have small cells were tried, so it may have one of lower energy.", "Nothing tests how far the two crystals would react in time, or whether this interface could be grown. Other faces, endings or oxygen contents can give very different values."], "substrate": {"formula": "Dy2O3", "space_group": "Ia-3", "lattice_lengths_A": [10.57, 10.57, 10.57], "face": "(110)", "cells_in_the_ending": 1, "outer_planes_before_relaxing": "Dy₃O₃, DyO₃ at 0.4 Å, DyO₃ at 1.9 Å, Dy₃O₂ at 2.2 Å", "on_the_relaxed_bare_face": "each element's outermost atom lies at a depth of 0.0 Å for O and 0.0 Å for Dy", "hse06_gap_eV": 5.49, "r2scan_rvv10_gap_without_spin_orbit_coupling_eV": 4.43, "spin_orbit_coupling_included": true, "bare_ionisation_energy_eV": 5.86, "bare_electron_affinity_eV": 0.37}, "film": {"formula": "LaTaO4", "space_group": "P2_1/c", "lattice_lengths_A": [7.617, 5.561, 7.799], "face": "(001)", "cells_in_the_ending": 1, "outer_planes_before_relaxing": "O, La at 0.3 Å, O₂ at 0.8 Å, TaO at 1.2 Å", "on_the_relaxed_bare_face": "each element's outermost atom lies at a depth of 0.0 Å for O, 0.2 Å for La and 1.2 Å for Ta", "note": "The lattice lengths are the unstrained crystal's, and the bare levels the strained film's.", "hse06_gap_eV": 5.0, "r2scan_rvv10_gap_without_spin_orbit_coupling_eV": 3.98, "spin_orbit_coupling_included": true, "bare_ionisation_energy_eV": 6.74, "bare_electron_affinity_eV": 1.74}, "fit": "2 cells of LaTaO₄(001) on 1 of Dy₂O₃(110), with [1-10] along [1-1-1], in 79.0 Å² and 220 atoms; the film is strained by −1.9% and −5.0% in the plane and +4.3% along its normal", "values": {"valence_offset_eV": 0.58, "conduction_offset_eV": 0.09, "work_of_separation_J_per_m2": 2.31, "shortest_distance_across_A": 2.06, "interface_dipole_eV": 1.46, "alignment": "between types I and II, as the two conduction edges are nearly level"}, "standard_errors": {"work_of_separation_J_per_m2": 0.04, "interface_dipole_eV": 0.1, "shortest_distance_across_A": 0.06}, "definitions": {"valence_offset_eV": "The film's valence edge less the substrate's.", "conduction_offset_eV": "The film's conduction edge less the substrate's.", "work_of_separation_J_per_m2": "The energy to part the interface into two relaxed slabs, with the film still strained.", "shortest_distance_across_A": "The shortest distance between an atom of the substrate and one of the film.", "interface_dipole_eV": "How far joining raises the film's levels against the substrate's, from where a common vacuum level puts them.", "standard_errors": "Rough allowances for tied endings, a field in a slab, charge in r²SCAN's bands or a semimetal's gap on the k-mesh. They aren't statistical, and leave out the method's own error."}, "search": ["the learned potential PET-MAD, with D3's dispersion, relaxed 64 placings of 2 pairs of endings, and has a work of separation of 2.31 J/m² for this one", "Dy₂O₃ ends, before relaxing and in one cell of its face, in Dy₃O₃, DyO₃ at 0.4 Å, DyO₃ at 1.9 Å, Dy₃O₂ at 2.2 Å", "LaTaO₄ ends, before relaxing and in one cell of its face, in O, La at 0.3 Å, O₂ at 0.8 Å, TaO at 1.2 Å", "the potential has no spin, and was given Y in place of Dy"], "other_endings": ["in the same DFT with Dy₂O₃ ending in DyO₃, Dy₃O₂ at 0.4 Å, O at 0.6 Å, Dy₃O₃ at 2.1 Å, which ranks 0.07 J/m² behind: valence offset +0.58 eV, conduction offset +0.09 eV, dipole +1.26 eV and work of separation 2.24 J/m², with a bare ionisation energy of 6.06 eV for Dy₂O₃ and Ta–O nearest across (its joined cell's furthest atom, of O, moved 0.73 Å)", "another pair of endings ties with the first, in this ranking or in the potential's alone, so its values could have come first"], "bonding": "shortest distance across 2.06 Å (Ta–O, the film's atom first); contacts within 1.17 times their covalent radii and 0.7 Å of both atoms' shortest: Ta–O 3.8 per nm² at 2.06–2.12 Å, O–Dy 10.1 per nm² at 2.17–2.76 Å, La–O 3.8 per nm² at 2.41–2.57 Å", "structure": {"cell_A": [[9.154, 0.0, 0.0], [-3.051, 8.63, 0.0], [0.0, 0.0, 50.4]], "symbols": "O Dy O O Dy Dy O O Dy O Dy O O O Dy Dy O O O Dy O Dy O O Dy Dy O O Dy O Dy O O O Dy Dy O O O Dy O Dy O O Dy Dy O O Dy O Dy O O O Dy Dy O O O Dy O Dy O O Dy Dy O O Dy O Dy O O O Dy Dy O O O Dy O Dy O O Dy Dy O O Dy O Dy O O O Dy Dy O O O Dy O La O O Ta O O Ta O O La O O La O O Ta O O Ta O O La O O La O O Ta O O Ta O O La O O La O O Ta O O Ta O O La O O La O O Ta O O Ta O O La O O La O O Ta O O Ta O O La O O La O O Ta O O Ta O O La O O La O O Ta O O Ta O O La O O La O O Ta O O Ta O O La O O La O O Ta O O Ta O O La O", "substrate_atoms": 100, "positions_from_the_learned_potential_A": [[0.85, 4.25, 6.53], [4.31, 0.21, 6.71], [3.82, 2.33, 6.59], [6.64, 5.92, 6.74], [1.54, 2.22, 6.89], [4.6, 6.52, 6.92], [2.44, 6.97, 6.78], [-0.66, 1.95, 7.1], [-1.24, 4.16, 7.07], [2.26, 0.02, 7.14], [1.72, 5.34, 8.24], [5.24, 7.82, 8.48], [5.24, 0.81, 8.54], [4.03, 5.22, 8.51], [4.4, 2.99, 8.63], [-1.71, 7.25, 8.55], [6.59, 3.38, 8.77], [2.08, 3.1, 8.81], [-0.47, 5.39, 8.77], [7.47, 1.25, 8.88], [-0.73, 8.53, 10.19], [4.37, 6.62, 10.31], [2.05, 6.43, 10.26], [-0.46, 2.31, 10.45], [-1.51, 4.32, 10.53], [1.52, 8.63, 10.54], [6.58, 6.33, 10.59], [4.05, 2.21, 10.76], [1.73, 2.02, 10.76], [6.84, 0.07, 10.85], [-1.33, 7.41, 12.15], [6.58, 3.23, 12.23], [4.05, 5.57, 12.24], [-0.47, 5.25, 12.32], [1.72, 5.67, 12.39], [7.82, 1.36, 12.39], [2.05, 3.46, 12.47], [0.85, 7.83, 12.55], [0.85, 0.8, 12.56], [4.38, 3.38, 12.63], [3.9, 8.62, 13.94], [7.43, 4.45, 14.02], [-2.32, 6.71, 14.03], [3.78, 1.84, 14.17], [4.58, 6.47, 14.26], [1.53, 2.16, 14.26], [-0.73, 2.48, 14.35], [2.32, 6.24, 14.49], [1.72, 8.49, 14.5], [5.25, 4.32, 14.58], [7.82, 0.94, 15.89], [2.2, 3.51, 15.96], [-0.85, 5.11, 15.98], [1.0, 0.86, 16.05], [-1.72, 7.27, 16.13], [4.38, 2.96, 16.13], [0.47, 7.7, 16.21], [5.11, 7.37, 16.28], [5.63, 1.09, 16.29], [1.33, 5.53, 16.37], [5.38, 4.23, 17.68], [1.33, 2.3, 17.76], [8.16, 2.11, 17.77], [2.58, 6.61, 17.91], [4.58, 0.0, 18.0], [-1.53, 4.32, 18.0], [3.53, 2.02, 18.09], [-2.05, 6.52, 18.23], [4.77, 6.33, 18.24], [0.73, 4.4, 18.32], [4.77, 3.1, 19.61], [0.48, 7.52, 19.73], [1.0, 1.28, 19.74], [5.61, 0.94, 19.81], [7.82, 1.36, 19.86], [1.73, 5.65, 19.91], [5.08, 7.78, 19.96], [6.98, 3.52, 19.99], [3.91, 5.13, 20.06], [-1.73, 7.71, 20.07], [0.99, 4.3, 21.59], [4.37, 0.13, 21.51], [3.74, 2.44, 21.5], [6.77, 6.23, 21.62], [1.53, 2.13, 21.78], [4.52, 6.5, 21.72], [2.3, 6.78, 21.92], [8.48, 1.86, 21.97], [-1.25, 4.31, 21.83], [2.19, 0.01, 22.07], [1.64, 5.27, 23.64], [5.08, 7.72, 23.53], [5.25, 0.92, 23.37], [4.05, 5.32, 23.74], [4.51, 3.1, 23.49], [-1.8, 7.38, 23.58], [6.64, 3.48, 23.28], [2.07, 2.73, 24.03], [-0.53, 5.61, 23.67], [7.39, 1.27, 23.78], [4.93, 0.67, 43.87], [-0.97, 7.33, 43.66], [1.06, 1.14, 43.37], [5.9, 7.59, 43.3], [8.53, 0.74, 42.72], [1.47, 6.68, 43.05], [0.79, 4.04, 41.99], [1.93, 8.59, 42.13], [-0.04, 8.42, 41.84], [4.71, 1.83, 41.63], [2.22, 1.95, 41.37], [-0.09, 0.99, 40.92], [1.97, 8.18, 40.04], [-0.15, 7.02, 39.76], [6.22, 7.26, 39.38], [1.93, 0.52, 39.24], [-0.01, 0.46, 38.99], [7.24, 0.66, 38.83], [0.34, 2.25, 38.22], [2.64, 8.33, 37.96], [5.08, 1.58, 37.82], [0.82, 7.92, 37.68], [2.78, 1.66, 37.34], [6.1, 8.48, 36.99], [0.04, 4.06, 36.11], [0.3, 6.57, 35.76], [2.27, 0.3, 35.42], [-2.0, 6.64, 35.28], [-2.61, 8.52, 35.14], [-0.31, 1.66, 34.88], [1.98, 3.26, 34.23], [0.07, 3.41, 33.98], [1.15, 7.68, 33.84], [5.99, 0.95, 33.7], [3.33, 1.17, 33.36], [1.1, 0.07, 33.01], [0.17, 2.96, 32.13], [0.99, 6.19, 31.77], [-1.68, 6.4, 31.44], [0.11, 8.3, 31.28], [-1.86, 8.26, 31.16], [5.39, 8.41, 30.9], [1.59, 1.41, 30.26], [0.83, 3.15, 29.92], [6.29, 0.68, 29.9], [8.19, 2.66, 29.7], [3.98, 0.8, 29.4], [-1.81, 7.63, 28.99], [1.22, 3.26, 28.06], [7.63, 1.24, 27.79], [0.44, 7.97, 27.51], [-0.9, 5.82, 27.22], [-1.41, 7.71, 27.07], [0.82, 0.88, 27.01], [3.15, 2.33, 26.49], [1.35, 2.52, 25.88], [-0.55, 2.26, 25.35], [0.96, 4.35, 25.74], [4.56, 0.31, 25.6], [-0.75, 8.31, 25.25], [-1.17, 4.98, 43.87], [5.14, 3.01, 43.66], [4.11, 5.46, 43.37], [2.85, 3.27, 43.3], [2.42, 5.06, 42.72], [7.57, 2.37, 43.05], [3.84, 8.35, 41.99], [-1.13, 4.28, 42.13], [6.06, 4.1, 41.84], [-1.39, 6.14, 41.63], [5.27, 6.27, 41.37], [2.96, 5.3, 40.92], [-1.09, 3.87, 40.04], [5.95, 2.71, 39.76], [3.17, 2.94, 39.38], [4.98, 4.83, 39.24], [3.04, 4.77, 38.99], [1.14, 4.98, 38.83], [3.4, 6.57, 38.22], [-0.41, 4.02, 37.96], [-1.02, 5.9, 37.82], [6.92, 3.61, 37.68], [5.83, 5.98, 37.34], [3.05, 4.17, 36.99], [3.09, 8.38, 36.11], [6.4, 2.25, 35.76], [5.32, 4.61, 35.42], [4.1, 2.33, 35.28], [3.49, 4.21, 35.14], [2.74, 5.97, 34.88], [5.04, 7.58, 34.23], [3.12, 7.72, 33.98], [7.26, 3.37, 33.84], [-0.11, 5.27, 33.7], [6.38, 5.48, 33.36], [4.15, 4.39, 33.01], [3.22, 7.27, 32.13], [7.09, 1.87, 31.77], [4.43, 2.08, 31.44], [6.22, 3.98, 31.28], [4.25, 3.94, 31.16], [2.34, 4.09, 30.9], [4.67, 5.71, 30.34], [3.88, 7.45, 29.99], [0.2, 5.04, 29.79], [2.06, 6.96, 29.66], [7.04, 5.16, 29.38], [4.24, 3.36, 29.05], [4.46, 7.52, 28.24], [1.48, 5.71, 27.7], [6.62, 3.68, 27.57], [5.31, 1.38, 27.53], [4.76, 3.32, 27.2], [4.23, 5.12, 26.56], [6.29, 6.73, 25.71], [4.34, 6.7, 25.25], [2.34, 6.64, 25.34], [4.0, 8.54, 25.68], [7.51, 4.4, 25.47], [5.49, 2.8, 25.42]], "relaxed_positions_A": [[0.85, 4.25, 6.53], [4.31, 0.21, 6.71], [3.82, 2.33, 6.59], [6.64, 5.92, 6.74], [1.54, 2.22, 6.89], [4.6, 6.52, 6.92], [2.44, 6.97, 6.78], [-0.66, 1.95, 7.1], [-1.24, 4.16, 7.07], [2.26, 0.02, 7.14], [1.72, 5.34, 8.24], [5.24, 7.82, 8.48], [5.24, 0.81, 8.54], [4.03, 5.22, 8.51], [4.4, 2.99, 8.63], [-1.71, 7.25, 8.55], [6.59, 3.38, 8.77], [2.08, 3.1, 8.81], [-0.47, 5.39, 8.77], [7.47, 1.25, 8.88], [-0.73, 8.53, 10.19], [4.37, 6.62, 10.31], [2.05, 6.43, 10.26], [-0.46, 2.31, 10.45], [-1.51, 4.32, 10.53], [1.52, 8.63, 10.54], [6.58, 6.33, 10.59], [4.05, 2.21, 10.76], [1.73, 2.02, 10.76], [6.84, 0.07, 10.85], [-1.33, 7.41, 12.15], [6.58, 3.23, 12.23], [4.05, 5.57, 12.24], [-0.47, 5.25, 12.32], [1.72, 5.67, 12.39], [7.82, 1.36, 12.39], [2.05, 3.46, 12.47], [0.85, 7.83, 12.55], [0.85, 0.8, 12.56], [4.38, 3.38, 12.63], [3.9, 8.62, 13.94], [7.43, 4.45, 14.02], [-2.32, 6.71, 14.03], [3.78, 1.84, 14.17], [4.58, 6.47, 14.26], [1.53, 2.16, 14.26], [-0.73, 2.48, 14.35], [2.32, 6.24, 14.49], [1.72, 8.49, 14.5], [5.25, 4.32, 14.58], [7.82, 0.94, 15.89], [2.2, 3.51, 15.96], [-0.85, 5.11, 15.98], [1.0, 0.86, 16.05], [-1.72, 7.27, 16.13], [4.38, 2.96, 16.13], [0.47, 7.7, 16.21], [5.11, 7.37, 16.28], [5.63, 1.09, 16.29], [1.33, 5.53, 16.37], [5.38, 4.23, 17.68], [1.33, 2.3, 17.76], [8.16, 2.11, 17.77], [2.58, 6.61, 17.91], [4.58, 0.0, 18.0], [-1.53, 4.32, 18.0], [3.53, 2.02, 18.09], [-2.05, 6.52, 18.23], [4.77, 6.33, 18.24], [0.73, 4.4, 18.32], [4.77, 3.09, 19.63], [0.47, 7.52, 19.7], [1.0, 1.28, 19.73], [5.62, 0.94, 19.8], [7.82, 1.37, 19.87], [1.73, 5.66, 19.92], [5.07, 7.79, 19.94], [6.97, 3.52, 19.98], [3.9, 5.13, 20.04], [-1.74, 7.73, 20.08], [0.99, 4.31, 21.56], [4.36, 0.13, 21.49], [3.75, 2.44, 21.5], [6.77, 6.24, 21.6], [1.53, 2.15, 21.79], [4.51, 6.5, 21.71], [2.29, 6.79, 21.89], [8.46, 1.87, 21.96], [-1.26, 4.32, 21.82], [2.18, 0.01, 22.05], [1.64, 5.23, 23.65], [5.08, 7.73, 23.51], [5.23, 0.91, 23.35], [4.06, 5.32, 23.7], [4.48, 3.08, 23.55], [-1.8, 7.39, 23.57], [6.6, 3.49, 23.23], [2.04, 2.8, 23.98], [-0.53, 5.61, 23.64], [7.36, 1.3, 23.79], [4.96, 0.65, 43.86], [-0.94, 7.31, 43.65], [1.09, 1.13, 43.35], [5.93, 7.57, 43.29], [8.56, 0.73, 42.71], [1.5, 6.67, 43.04], [0.82, 4.02, 41.98], [1.96, 8.58, 42.12], [-0.02, 8.4, 41.83], [4.74, 1.81, 41.62], [2.25, 1.94, 41.35], [-0.06, 0.97, 40.91], [1.99, 8.17, 40.03], [-0.12, 7.01, 39.75], [6.25, 7.24, 39.37], [1.96, 0.5, 39.23], [0.02, 0.44, 38.98], [7.27, 0.65, 38.82], [0.37, 2.24, 38.21], [2.67, 8.32, 37.95], [5.11, 1.57, 37.81], [0.84, 7.91, 37.67], [2.81, 1.65, 37.33], [6.13, 8.47, 36.98], [0.07, 4.05, 36.1], [0.33, 6.55, 35.75], [2.3, 0.28, 35.41], [-1.97, 6.63, 35.26], [-2.58, 8.51, 35.13], [-0.28, 1.64, 34.87], [2.01, 3.25, 34.22], [0.1, 3.39, 33.96], [1.18, 7.67, 33.83], [6.02, 0.94, 33.68], [3.36, 1.15, 33.35], [1.13, 0.06, 33.0], [0.2, 2.94, 32.12], [1.02, 6.17, 31.76], [-1.65, 6.38, 31.42], [0.14, 8.28, 31.27], [-1.83, 8.24, 31.15], [5.42, 8.39, 30.89], [1.63, 1.39, 30.23], [0.86, 3.13, 29.92], [6.33, 0.68, 29.87], [8.22, 2.64, 29.67], [4.02, 0.77, 29.41], [-1.81, 7.62, 28.97], [1.28, 3.24, 28.03], [7.64, 1.21, 27.79], [0.44, 7.96, 27.5], [-0.89, 5.81, 27.2], [-1.4, 7.69, 27.06], [0.85, 0.89, 27.02], [3.22, 2.36, 26.32], [1.36, 2.53, 25.92], [-0.5, 2.25, 25.3], [0.95, 4.37, 25.74], [4.58, 0.27, 25.58], [-0.74, 8.32, 25.23], [-1.14, 4.97, 43.86], [5.17, 3.0, 43.65], [4.14, 5.45, 43.35], [2.88, 3.26, 43.29], [2.45, 5.04, 42.71], [7.6, 2.35, 43.04], [3.87, 8.34, 41.98], [-1.1, 4.26, 42.12], [6.09, 4.09, 41.83], [-1.37, 6.13, 41.62], [5.3, 6.25, 41.35], [2.99, 5.29, 40.91], [-1.06, 3.85, 40.03], [5.98, 2.69, 39.75], [3.19, 2.93, 39.37], [5.01, 4.82, 39.23], [3.07, 4.76, 38.98], [1.17, 4.96, 38.82], [3.42, 6.56, 38.21], [-0.38, 4.0, 37.95], [-0.99, 5.89, 37.81], [6.95, 3.59, 37.67], [5.86, 5.96, 37.33], [3.08, 4.15, 36.98], [3.12, 8.36, 36.1], [6.43, 2.24, 35.75], [5.35, 4.6, 35.41], [4.13, 2.31, 35.26], [3.52, 4.19, 35.13], [2.77, 5.96, 34.87], [5.07, 7.56, 34.22], [3.15, 7.71, 33.96], [7.29, 3.35, 33.83], [-0.08, 5.25, 33.68], [6.41, 5.47, 33.35], [4.18, 4.37, 33.0], [3.25, 7.26, 32.12], [7.12, 1.86, 31.76], [4.46, 2.07, 31.42], [6.24, 3.97, 31.27], [4.28, 3.93, 31.15], [2.36, 4.08, 30.89], [4.7, 5.69, 30.31], [3.9, 7.43, 29.99], [0.24, 5.02, 29.76], [2.08, 6.96, 29.64], [7.07, 5.14, 29.38], [4.26, 3.35, 29.01], [4.47, 7.5, 28.22], [1.49, 5.71, 27.71], [6.65, 3.66, 27.55], [5.31, 1.36, 27.51], [4.8, 3.28, 27.18], [4.29, 5.08, 26.48], [6.31, 6.73, 25.69], [4.35, 6.69, 25.21], [2.37, 6.62, 25.31], [4.02, 8.53, 25.67], [7.53, 4.39, 25.45], [5.62, 2.72, 25.39]], "largest_force_eV_per_A": 0.069}, "notes_on_the_results": {"warnings": ["In the slab of LaTaO₄, the elements' potentials have shifted from the bulk's by amounts that differ by 0.40 eV, and their mean places its edges."]}, "run_times": ["structure search with the learned potential PET-MAD and D3 (220 atoms): 813 s on 16 vCPUs (AMD EPYC).", "r²SCAN+rVV10 potentials and edges of a bulk crystal in our DFT code, 2 runs (24 to 40 atoms): 8 to 9 s each on 16 vCPUs (AMD EPYC).", "HSE06 band edges of a bulk crystal in our DFT code (40 atoms): 116 s on 60 vCPUs (AMD EPYC).", "HSE06 band edges of a bulk crystal in our DFT code (24 atoms): 14 s on 60 vCPUs (AMD EPYC).", "r²SCAN+rVV10 relaxation of a slab in our DFT code, 5 runs (100 to 220 atoms): 68 to 966 s each on 16 vCPUs (AMD EPYC, Intel Xeon).", "r²SCAN+rVV10 single point of a slab in our DFT code, 2 runs (220 atoms): 302 to 473 s each on 60 vCPUs (AMD EPYC, Intel Xeon).", "r²SCAN+rVV10 single point of a slab in our DFT code, 3 runs (100 to 120 atoms): 78 to 171 s each on 16 vCPUs (AMD EPYC, Intel Xeon)."]}